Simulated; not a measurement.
{"material": "F-43m BAs(110) on P4/nmm LaSF(001)", "family": "junctions of semiconductors and insulators", "design": {"substrate": "LaSF", "film": "BAs", "fit": 1}, "method": "One abrupt interface between two stoichiometric slabs in vacuum, at 0 K, with the film strained to the substrate. Indices are on the axes of each space group's standard setting. Each crystal was relaxed beforehand in r²SCAN+rVV10 in VASP. The learned potential PET-MAD ranked its faces and endings, and with D3 chose the arrangement, and but for magnetic metals and some other magnets set the film's thinning and inner displacements and each slab's far face, which DFT holds as they are. r²SCAN+rVV10 in our DFT code (PAW, 480 eV, dipole correction) relaxed up to 6 Å on each side of the interface, and the same atoms of each slab alone, for up to three pairs of endings. The values are those of the pair with the highest work of separation less the cost of its two cuts, which is the potential's less what the bare slabs gain in DFT. Band edges are those of the unstrained bulk crystals in HSE06, plus any spin–orbit shift from r²SCAN in VASP, lined up by the atoms' potentials in each slab's middle, and followed to the interface along any field there.", "check_against_measurements": {"summary": "The valence offsets were compared with published measurements on 103 pairs, whatever face was measured, and the conduction offsets on 40, many of them derived from measured gaps. They were 0.91 and 0.93 eV off (root mean square). Half of the valence offsets were within 0.38 eV, but 19 missed by over 1 eV, and the worst by 3.9 eV. Sorted afterwards, those with a face that is said to be made neutral by a partly filled plane, or with a warning of a field, did no better than predicting no change, and those with a gap of over 6 eV were about 1.2 eV off. The work and the dipole are unchecked. About a fifth of the library was added after this comparison: most of its magnets, ordered alloys and semimetals, every crystal of over 24 atoms, and those with Pr, Nd or a noble gas.", "properties": {"valence offset": {"bar": "missed, with a mean error in a change of 0.92 eV, against a bar of 0.35 and 1.76 for predicting no change", "least_change_taken_as_resolved": "0.95 eV"}, "conduction offset": {"bar": "missed, with a mean error in a change of 0.70 eV, against a bar of 0.35 and 1.42 for predicting no change", "least_change_taken_as_resolved": "0.95 eV"}}}, "known_limit": "Our DFT code often warns that a k-mesh, which is shifted off Γ, lacks the crystal's symmetry. For 107 bulk crystals with that warning, the HSE06 gaps were within 0.1 eV of VASP's. Its effect on the slabs is untested.", "warnings": ["Nothing tests how far the two crystals would react in time, or whether this interface could be grown. Other faces, endings or oxygen contents can give very different values."], "caution": "Some of these results are doubtful; see the notes after them.", "substrate": {"formula": "LaSF", "space_group": "P4/nmm", "lattice_lengths_A": [4.039, 4.039, 6.932], "face": "(001)", "cells_in_the_ending": 1, "outer_planes_before_relaxing": "S, La at 0.8 Å, F₂ at 2.4 Å", "on_the_relaxed_bare_face": "each element's outermost atom lies at a depth of 0.0 Å for S, 0.9 Å for La and 2.5 Å for F", "hse06_gap_eV": 2.35, "r2scan_rvv10_gap_without_spin_orbit_coupling_eV": 1.82, "spin_orbit_coupling_included": true, "bare_ionisation_energy_eV": 7.01, "bare_electron_affinity_eV": 4.66}, "film": {"formula": "BAs", "space_group": "F-43m", "lattice_lengths_A": [4.78, 4.78, 4.78], "face": "(110)", "cells_in_the_ending": 1, "outer_planes_before_relaxing": "BAs, BAs at 1.7 Å", "on_the_relaxed_bare_face": "each element's outermost atom lies at a depth of 0.0 Å for As and 0.5 Å for B", "note": "The lattice lengths are the unstrained crystal's, and the bare levels the strained film's.", "hse06_gap_eV": 1.75, "r2scan_rvv10_gap_without_spin_orbit_coupling_eV": 1.34, "spin_orbit_coupling_included": true, "bare_ionisation_energy_eV": 5.48, "bare_electron_affinity_eV": 3.72}, "fit": "6 cells of BAs(110) on 6 of LaSF(001), with [1-1-1] along [100], in 97.9 Å² and 276 atoms; the film is strained by +3.5% and −2.5% in the plane and −0.1% along its normal", "values": {"valence_offset_eV": 2.19, "conduction_offset_eV": 1.59, "work_of_separation_J_per_m2": 0.38, "shortest_distance_across_A": 1.95, "interface_dipole_eV": 0.65, "alignment": "staggered (type II), with the lower conduction edge in LaSF and the higher valence edge in BAs"}, "standard_errors": {"valence_offset_eV": 0.2, "conduction_offset_eV": 0.2, "interface_dipole_eV": 0.2}, "definitions": {"valence_offset_eV": "The film's valence edge less the substrate's.", "conduction_offset_eV": "The film's conduction edge less the substrate's.", "work_of_separation_J_per_m2": "The energy to part the interface into two relaxed slabs, with the film still strained.", "shortest_distance_across_A": "The shortest distance between an atom of the substrate and one of the film.", "interface_dipole_eV": "How far joining raises the film's levels against the substrate's, from where a common vacuum level puts them.", "standard_errors": "Rough allowances for tied endings, a field in a slab, charge in r²SCAN's bands or a semimetal's gap on the k-mesh. They aren't statistical, and leave out the method's own error."}, "search": ["the learned potential PET-MAD, with D3's dispersion, relaxed 32 placings, and has a work of separation of 0.54 J/m² for this one", "LaSF ends, before relaxing and in one cell of its face, in S, La at 0.8 Å, F₂ at 2.4 Å", "BAs ends, before relaxing and in one cell of its face, in BAs, BAs at 1.7 Å"], "other_endings": [], "bonding": "shortest distance across 1.95 Å (B–S, the film's atom first); contacts within 1.17 times their covalent radii and 0.7 Å of both atoms' shortest: B–S 4.1 per nm² at 1.95–1.97 Å, As–S 2.0 per nm² at 2.29–2.32 Å, B–La 2.0 per nm² at 2.69–2.75 Å, As–La 5.1 per nm² at 2.99–3.24 Å", "structure": {"cell_A": [[8.077, 0.0, 0.0], [0.0, 12.116, 0.0], [0.0, 0.0, 56.0]], "symbols": "S La F F La S S La F F La S S La F F La S S La F F La S S La F F La S S La F F La S S La F F La S S La F F La S S La F F La S S La F F La S S La F F La S S La F F La S S La F F La S S La F F La S S La F F La S S La F F La S S La F F La S S La F F La S B As B As B As B As B As B As B As B As B As B As B As B As B As B As B As B As B As B As B As B As B As B As B As B As B As B As B As B As B As B As B As B As B As B As B As B As B As B As B As B As B As B As B As B As B As B As B As B As B As B As B As B As B As B As B As B As B As B As B As B As B As B As B As B As B As B As B As B As B As B As B As B As B As B As B As B As B As B As B As B As B As B As B As B As", "substrate_atoms": 108, "positions_from_the_learned_potential_A": [[2.02, 0.0, 6.58], [0.0, 2.01, 7.48], [0.01, 12.11, 9.09], [2.02, 2.02, 9.09], [2.02, 12.11, 10.7], [0.0, 2.02, 11.52], [2.02, 0.0, 13.63], [0.0, 2.02, 14.45], [0.0, 0.0, 16.04], [2.02, 2.02, 16.04], [2.02, 0.0, 17.63], [0.0, 2.02, 18.45], [2.02, 0.0, 20.56], [0.03, 2.03, 21.27], [0.07, 12.06, 22.9], [2.0, 2.04, 23.12], [2.04, 12.06, 24.48], [7.98, 1.58, 25.54], [2.02, 4.04, 6.58], [0.0, 6.05, 7.48], [0.01, 4.03, 9.09], [2.02, 6.05, 9.09], [2.02, 4.04, 10.7], [0.0, 6.06, 11.52], [2.02, 4.04, 13.63], [0.0, 6.06, 14.45], [0.0, 4.04, 16.04], [2.02, 6.06, 16.04], [2.02, 4.04, 17.63], [0.0, 6.06, 18.45], [2.02, 4.04, 20.56], [0.03, 6.09, 21.38], [0.1, 4.08, 23.12], [1.95, 6.06, 23.3], [2.04, 4.02, 24.74], [7.73, 6.63, 25.81], [2.02, 8.08, 6.58], [0.0, 10.09, 7.48], [0.01, 8.07, 9.09], [2.02, 10.09, 9.09], [2.02, 8.08, 10.7], [0.0, 10.1, 11.52], [2.02, 8.08, 13.63], [0.0, 10.1, 14.45], [0.0, 8.08, 16.04], [2.02, 10.1, 16.04], [2.02, 8.08, 17.63], [0.0, 10.1, 18.45], [2.02, 8.08, 20.56], [0.02, 10.05, 21.31], [0.0, 8.08, 23.04], [2.08, 10.01, 23.16], [2.03, 8.09, 24.97], [7.83, 10.17, 25.32], [6.06, 0.0, 6.58], [4.04, 2.01, 7.48], [4.04, 12.11, 9.09], [6.06, 2.02, 9.09], [6.06, 12.11, 10.7], [4.04, 2.02, 11.52], [6.06, 0.0, 13.63], [4.04, 2.02, 14.45], [4.04, 0.0, 16.04], [6.06, 2.02, 16.04], [6.06, 0.0, 17.63], [4.04, 2.02, 18.45], [6.06, 0.0, 20.56], [4.03, 2.06, 21.29], [3.98, 0.03, 22.9], [6.13, 2.1, 22.91], [6.05, 0.03, 24.2], [4.16, 2.05, 25.42], [6.06, 4.04, 6.58], [4.04, 6.05, 7.48], [4.04, 4.03, 9.09], [6.06, 6.05, 9.09], [6.06, 4.04, 10.7], [4.04, 6.06, 11.52], [6.06, 4.04, 13.63], [4.04, 6.06, 14.45], [4.04, 4.04, 16.04], [6.06, 6.06, 16.04], [6.06, 4.04, 17.63], [4.04, 6.06, 18.45], [6.06, 4.04, 20.56], [4.03, 6.03, 21.38], [4.04, 3.98, 23.01], [6.12, 6.04, 23.0], [6.24, 3.99, 24.54], [4.33, 5.65, 25.44], [6.06, 8.08, 6.58], [4.04, 10.09, 7.48], [4.04, 8.07, 9.09], [6.06, 10.09, 9.09], [6.06, 8.08, 10.7], [4.04, 10.1, 11.52], [6.06, 8.08, 13.63], [4.04, 10.1, 14.45], [4.04, 8.08, 16.04], [6.06, 10.1, 16.04], [6.06, 8.08, 17.63], [4.04, 10.1, 18.45], [6.06, 8.08, 20.56], [4.0, 10.07, 21.27], [3.91, 8.04, 23.14], [5.97, 10.08, 22.88], [5.93, 8.14, 24.45], [4.33, 10.54, 25.64], [6.85, 10.86, 48.89], [4.92, 10.67, 49.42], [7.04, 7.63, 47.6], [7.7, 9.61, 47.6], [7.04, 10.66, 45.89], [5.0, 10.65, 45.91], [4.35, 11.67, 44.22], [7.69, 9.64, 44.22], [7.04, 10.66, 42.53], [5.0, 10.65, 42.53], [4.35, 11.67, 40.84], [7.69, 9.64, 40.84], [7.04, 10.66, 39.15], [5.0, 10.65, 39.15], [7.04, 7.63, 37.47], [7.69, 9.64, 37.47], [7.04, 10.66, 35.78], [5.0, 10.65, 35.78], [4.35, 11.67, 34.09], [7.69, 9.64, 34.09], [7.04, 10.66, 32.4], [5.0, 10.65, 32.4], [4.35, 11.68, 30.71], [7.71, 9.64, 30.71], [7.03, 10.68, 29.0], [5.01, 10.6, 29.05], [4.26, 11.49, 27.36], [7.86, 9.48, 27.5], [6.85, 4.81, 48.89], [4.92, 4.62, 49.42], [7.04, 1.58, 47.6], [7.7, 3.55, 47.6], [7.04, 4.6, 45.89], [5.0, 4.6, 45.91], [4.35, 5.61, 44.22], [7.69, 3.58, 44.22], [7.04, 4.6, 42.53], [5.0, 4.59, 42.53], [4.35, 5.61, 40.84], [7.69, 3.58, 40.84], [7.04, 4.6, 39.15], [5.0, 4.59, 39.15], [7.04, 1.57, 37.47], [7.69, 3.58, 37.47], [7.04, 4.6, 35.78], [5.0, 4.59, 35.78], [4.35, 5.61, 34.09], [7.69, 3.58, 34.09], [7.04, 4.6, 32.4], [5.0, 4.59, 32.4], [4.34, 5.59, 30.69], [7.69, 3.58, 30.71], [7.02, 4.65, 29.08], [5.0, 4.59, 28.96], [4.27, 5.77, 27.4], [7.63, 3.73, 27.37], [1.47, 0.77, 48.89], [7.61, 0.58, 49.42], [1.66, 9.65, 47.6], [2.32, 11.63, 47.6], [1.65, 0.57, 45.89], [7.69, 0.56, 45.91], [7.04, 1.57, 44.22], [2.31, 11.66, 44.22], [1.66, 0.56, 42.53], [7.69, 0.55, 42.53], [7.04, 1.57, 40.84], [2.31, 11.66, 40.84], [1.66, 0.56, 39.15], [7.69, 0.55, 39.15], [1.66, 9.65, 37.47], [2.31, 11.66, 37.47], [1.66, 0.56, 35.78], [7.69, 0.55, 35.78], [7.04, 1.57, 34.09], [2.31, 11.66, 34.09], [1.66, 0.56, 32.4], [7.69, 0.55, 32.4], [7.04, 1.57, 30.69], [2.3, 11.68, 30.72], [1.65, 0.57, 29.04], [7.7, 0.56, 28.98], [7.14, 1.72, 27.3], [2.23, 11.59, 27.42], [1.47, 6.83, 48.89], [7.61, 6.63, 49.42], [1.66, 3.6, 47.6], [2.32, 5.57, 47.6], [1.65, 6.62, 45.89], [7.69, 6.62, 45.91], [7.04, 7.63, 44.22], [2.31, 5.6, 44.22], [1.66, 6.62, 42.53], [7.69, 6.61, 42.53], [7.04, 7.63, 40.84], [2.31, 5.6, 40.84], [1.66, 6.62, 39.15], [7.69, 6.61, 39.15], [1.66, 3.59, 37.47], [2.31, 5.6, 37.47], [1.66, 6.62, 35.78], [7.69, 6.61, 35.78], [7.04, 7.63, 34.09], [2.31, 5.6, 34.09], [1.66, 6.62, 32.4], [7.69, 6.61, 32.4], [7.03, 7.65, 30.75], [2.31, 5.59, 30.74], [1.62, 6.66, 29.14], [7.68, 6.62, 29.11], [7.03, 7.55, 27.38], [2.24, 5.72, 27.46], [4.16, 2.79, 48.89], [2.23, 2.6, 49.42], [4.35, 11.67, 47.6], [5.01, 1.54, 47.6], [4.35, 2.58, 45.89], [2.31, 2.58, 45.91], [1.66, 3.59, 44.22], [5.0, 1.56, 44.22], [4.35, 2.58, 42.53], [2.31, 2.57, 42.53], [1.66, 3.59, 40.84], [5.0, 1.56, 40.84], [4.35, 2.58, 39.15], [2.31, 2.57, 39.15], [4.35, 11.67, 37.47], [5.0, 1.56, 37.47], [4.35, 2.58, 35.78], [2.31, 2.57, 35.78], [1.66, 3.59, 34.09], [5.0, 1.56, 34.09], [4.35, 2.58, 32.4], [2.31, 2.57, 32.4], [1.66, 3.58, 30.72], [5.0, 1.56, 30.7], [4.34, 2.57, 28.99], [2.29, 2.58, 28.97], [1.58, 3.79, 27.5], [5.05, 1.38, 27.4], [4.16, 8.85, 48.89], [2.23, 8.65, 49.42], [4.35, 5.61, 47.6], [5.01, 7.59, 47.6], [4.35, 8.64, 45.89], [2.31, 8.63, 45.91], [1.66, 9.65, 44.22], [5.0, 7.62, 44.22], [4.35, 8.64, 42.53], [2.31, 8.63, 42.53], [1.66, 9.65, 40.84], [5.0, 7.62, 40.84], [4.35, 8.64, 39.15], [2.31, 8.63, 39.15], [4.35, 5.61, 37.47], [5.0, 7.62, 37.47], [4.35, 8.64, 35.78], [2.31, 8.63, 35.78], [1.66, 9.65, 34.09], [5.0, 7.62, 34.09], [4.35, 8.64, 32.4], [2.31, 8.63, 32.4], [1.67, 9.67, 30.75], [5.01, 7.6, 30.75], [4.39, 8.64, 29.11], [2.36, 8.61, 29.12], [1.77, 9.57, 27.48], [4.94, 7.71, 27.4]], "relaxed_positions_A": [[2.02, 0.0, 6.58], [0.0, 2.01, 7.48], [0.01, 12.11, 9.09], [2.02, 2.02, 9.09], [2.02, 12.11, 10.7], [0.0, 2.02, 11.52], [2.02, 0.0, 13.63], [0.0, 2.02, 14.45], [0.0, 0.0, 16.04], [2.02, 2.02, 16.04], [2.02, 0.0, 17.63], [0.0, 2.02, 18.45], [2.02, 0.0, 20.56], [0.03, 2.03, 21.29], [0.05, 12.08, 22.89], [1.98, 2.02, 23.09], [2.04, 12.04, 24.45], [7.99, 1.58, 25.54], [2.02, 4.04, 6.58], [0.0, 6.05, 7.48], [0.01, 4.03, 9.09], [2.02, 6.05, 9.09], [2.02, 4.04, 10.7], [0.0, 6.06, 11.52], [2.02, 4.04, 13.63], [0.0, 6.06, 14.45], [0.0, 4.04, 16.04], [2.02, 6.06, 16.04], [2.02, 4.04, 17.63], [0.0, 6.06, 18.45], [2.02, 4.04, 20.56], [0.03, 6.1, 21.42], [0.08, 4.07, 23.1], [1.97, 6.04, 23.2], [2.03, 3.99, 24.75], [7.73, 6.62, 25.78], [2.02, 8.08, 6.58], [0.0, 10.09, 7.48], [0.01, 8.07, 9.09], [2.02, 10.09, 9.09], [2.02, 8.08, 10.7], [0.0, 10.1, 11.52], [2.02, 8.08, 13.63], [0.0, 10.1, 14.45], [0.0, 8.08, 16.04], [2.02, 10.1, 16.04], [2.02, 8.08, 17.63], [0.0, 10.1, 18.45], [2.02, 8.08, 20.56], [0.02, 10.04, 21.35], [-0.06, 8.09, 22.95], [2.1, 10.05, 23.09], [2.16, 8.04, 25.15], [7.88, 10.18, 25.28], [6.06, 0.0, 6.58], [4.04, 2.01, 7.48], [4.04, 12.11, 9.09], [6.06, 2.02, 9.09], [6.06, 12.11, 10.7], [4.04, 2.02, 11.52], [6.06, 0.0, 13.63], [4.04, 2.02, 14.45], [4.04, 0.0, 16.04], [6.06, 2.02, 16.04], [6.06, 0.0, 17.63], [4.04, 2.02, 18.45], [6.06, 0.0, 20.56], [4.03, 2.06, 21.32], [4.0, 0.04, 22.89], [6.14, 2.1, 22.9], [6.06, 0.04, 24.21], [4.14, 2.04, 25.4], [6.06, 4.04, 6.58], [4.04, 6.05, 7.48], [4.04, 4.03, 9.09], [6.06, 6.05, 9.09], [6.06, 4.04, 10.7], [4.04, 6.06, 11.52], [6.06, 4.04, 13.63], [4.04, 6.06, 14.45], [4.04, 4.04, 16.04], [6.06, 6.06, 16.04], [6.06, 4.04, 17.63], [4.04, 6.06, 18.45], [6.06, 4.04, 20.56], [4.02, 6.03, 21.43], [4.05, 3.98, 22.97], [6.1, 6.04, 22.99], [6.26, 4.0, 24.56], [4.33, 5.64, 25.43], [6.06, 8.08, 6.58], [4.04, 10.09, 7.48], [4.04, 8.07, 9.09], [6.06, 10.09, 9.09], [6.06, 8.08, 10.7], [4.04, 10.1, 11.52], [6.06, 8.08, 13.63], [4.04, 10.1, 14.45], [4.04, 8.08, 16.04], [6.06, 10.1, 16.04], [6.06, 8.08, 17.63], [4.04, 10.1, 18.45], [6.06, 8.08, 20.56], [3.99, 10.07, 21.3], [3.95, 8.05, 23.11], [5.95, 10.1, 22.88], [5.94, 8.16, 24.45], [4.35, 10.51, 25.64], [6.86, 10.88, 48.9], [4.93, 10.68, 49.43], [7.05, 7.65, 47.61], [7.72, 9.62, 47.6], [7.05, 10.67, 45.9], [5.01, 10.67, 45.91], [4.36, 11.68, 44.23], [7.7, 9.65, 44.23], [7.05, 10.67, 42.54], [5.01, 10.66, 42.54], [4.36, 11.68, 40.85], [7.7, 9.65, 40.85], [7.05, 10.67, 39.16], [5.01, 10.66, 39.16], [7.05, 7.64, 37.47], [7.7, 9.65, 37.47], [7.05, 10.67, 35.78], [5.01, 10.66, 35.78], [4.36, 11.68, 34.1], [7.7, 9.65, 34.1], [7.05, 10.67, 32.41], [5.01, 10.66, 32.41], [4.36, 11.69, 30.71], [7.72, 9.65, 30.72], [7.05, 10.68, 28.99], [5.02, 10.61, 29.05], [4.26, 11.49, 27.35], [7.88, 9.48, 27.49], [6.86, 4.82, 48.9], [4.93, 4.63, 49.43], [7.05, 1.59, 47.61], [7.72, 3.57, 47.6], [7.05, 4.62, 45.9], [5.01, 4.61, 45.91], [4.36, 5.62, 44.23], [7.7, 3.59, 44.23], [7.05, 4.61, 42.54], [5.01, 4.6, 42.54], [4.36, 5.62, 40.85], [7.7, 3.59, 40.85], [7.05, 4.61, 39.16], [5.01, 4.6, 39.16], [7.05, 1.58, 37.47], [7.7, 3.59, 37.47], [7.05, 4.61, 35.78], [5.01, 4.6, 35.78], [4.36, 5.62, 34.1], [7.7, 3.59, 34.1], [7.05, 4.61, 32.41], [5.01, 4.6, 32.41], [4.35, 5.6, 30.69], [7.71, 3.59, 30.71], [7.04, 4.65, 29.07], [5.02, 4.59, 28.95], [4.27, 5.77, 27.39], [7.66, 3.74, 27.34], [1.48, 0.78, 48.9], [7.62, 0.59, 49.43], [1.67, 9.66, 47.61], [2.33, 11.64, 47.6], [1.67, 0.58, 45.9], [7.7, 0.57, 45.91], [7.05, 1.58, 44.23], [2.32, 11.67, 44.23], [1.67, 0.57, 42.54], [7.7, 0.56, 42.54], [7.05, 1.58, 40.85], [2.32, 11.67, 40.85], [1.67, 0.57, 39.16], [7.7, 0.56, 39.16], [1.67, 9.66, 37.47], [2.32, 11.67, 37.47], [1.67, 0.57, 35.78], [7.7, 0.56, 35.78], [7.05, 1.58, 34.1], [2.32, 11.67, 34.1], [1.67, 0.57, 32.41], [7.7, 0.56, 32.41], [7.05, 1.58, 30.69], [2.31, 11.69, 30.73], [1.67, 0.59, 29.03], [7.71, 0.57, 28.98], [7.15, 1.73, 27.29], [2.23, 11.6, 27.4], [1.48, 6.84, 48.9], [7.62, 6.65, 49.43], [1.67, 3.61, 47.61], [2.33, 5.59, 47.6], [1.67, 6.63, 45.9], [7.7, 6.63, 45.91], [7.05, 7.64, 44.23], [2.32, 5.61, 44.23], [1.67, 6.63, 42.54], [7.7, 6.62, 42.54], [7.05, 7.64, 40.85], [2.32, 5.61, 40.85], [1.67, 6.63, 39.16], [7.7, 6.62, 39.16], [1.67, 3.6, 37.47], [2.32, 5.61, 37.47], [1.67, 6.63, 35.78], [7.7, 6.62, 35.78], [7.05, 7.64, 34.1], [2.32, 5.61, 34.1], [1.67, 6.63, 32.41], [7.7, 6.62, 32.41], [7.04, 7.66, 30.75], [2.31, 5.59, 30.74], [1.63, 6.67, 29.14], [7.68, 6.63, 29.1], [7.03, 7.56, 27.36], [2.24, 5.74, 27.44], [4.17, 2.8, 48.9], [2.24, 2.61, 49.43], [4.36, 11.68, 47.61], [5.02, 1.55, 47.6], [4.36, 2.6, 45.9], [2.32, 2.59, 45.91], [1.67, 3.6, 44.23], [5.01, 1.57, 44.23], [4.36, 2.59, 42.54], [2.32, 2.58, 42.54], [1.67, 3.6, 40.85], [5.01, 1.57, 40.85], [4.36, 2.59, 39.16], [2.32, 2.58, 39.16], [4.36, 11.68, 37.47], [5.01, 1.57, 37.47], [4.36, 2.59, 35.78], [2.32, 2.58, 35.78], [1.67, 3.6, 34.1], [5.01, 1.57, 34.1], [4.36, 2.59, 32.41], [2.32, 2.58, 32.41], [1.68, 3.59, 30.72], [5.01, 1.57, 30.71], [4.35, 2.57, 28.99], [2.31, 2.6, 28.97], [1.65, 3.74, 27.4], [5.06, 1.37, 27.39], [4.17, 8.86, 48.9], [2.24, 8.67, 49.43], [4.36, 5.63, 47.61], [5.02, 7.61, 47.6], [4.36, 8.65, 45.9], [2.32, 8.65, 45.91], [1.67, 9.66, 44.23], [5.01, 7.63, 44.23], [4.36, 8.65, 42.54], [2.32, 8.64, 42.54], [1.67, 9.66, 40.85], [5.01, 7.63, 40.85], [4.36, 8.65, 39.16], [2.32, 8.64, 39.16], [4.36, 5.62, 37.47], [5.01, 7.63, 37.47], [4.36, 8.65, 35.78], [2.32, 8.64, 35.78], [1.67, 9.66, 34.1], [5.01, 7.63, 34.1], [4.36, 8.65, 32.41], [2.32, 8.64, 32.41], [1.68, 9.68, 30.75], [5.02, 7.61, 30.75], [4.39, 8.65, 29.12], [2.36, 8.62, 29.13], [1.8, 9.55, 27.43], [4.92, 7.71, 27.38]], "largest_force_eV_per_A": 0.057}, "notes_on_the_results": {"warnings": ["The slab of LaSF carries a field, by which its levels are put 0.15 eV lower at the interface than in its middle. The values are less sure for that.", "In r²SCAN's narrower gaps the two crystals' bands overlap, so charge that passes between them may make the offsets too small."]}, "run_times": ["structure search with the learned potential PET-MAD and D3 (276 atoms): 947 s on 16 vCPUs (AMD EPYC).", "r²SCAN+rVV10 potentials and edges of a bulk crystal in our DFT code, 2 runs (2 to 6 atoms): 4 to 9 s each on 16 vCPUs (AMD EPYC, Intel Xeon).", "HSE06 band edges of a bulk crystal in our DFT code, 2 runs (2 to 6 atoms): 8 to 19 s each on 16 vCPUs (Intel Xeon).", "r²SCAN+rVV10 relaxation of a slab in our DFT code, 3 runs (108 to 276 atoms): 44 to 1,321 s each on 16 vCPUs (AMD EPYC, Intel Xeon).", "r²SCAN+rVV10 single point of a slab in our DFT code, 3 runs (108 to 276 atoms): 39 to 612 s each on 16 vCPUs (AMD EPYC, Intel Xeon)."]}